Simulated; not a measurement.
{"formula": "FrGdTe2", "space_group": "R-3m", "property": "Bader charges", "method": {"name": "r²SCAN+rVV10, with Bader's analysis of the density", "program": "our DFT code", "known_error": "In our tests on over 100 crystals, our DFT code's and VASP's mean charges of an element differed by 0.01 e in the median, and by about 0.3 e at most, in perchlorates, where our DFT code's match a calculation with all the electrons."}, "notes": ["A Bader charge is not an oxidation state: in a salt it's usually smaller, and in an alloy it also counts how the atoms share the space.", "Our own script averages the atoms' charges, and gives any maximum of the density on a bond between two like atoms of a non-metal or metalloid to those atoms.", "The values leave out spin–orbit coupling.", "The remaining notes are on the crystal's structure and ground state.", "Nearly all the compounds of Fr from which the hull is built are copies of like elements' compounds, so a missing competing phase is likelier than usual.", "The gap in r²SCAN+rVV10 is typically 20 to 30% too narrow, by our tests.", "With spin–orbit coupling a gap in r²SCAN+rVV10 is usually too narrow, so it needn't be nearer the real one than the gap without.", "r²SCAN+rVV10 can choose the wrong magnetic order, or give one to a crystal that really has none."], "structure": {"cell": {"a": 4.547, "c": 27.097}, "sites": [["Fr", "3a", 0, 0, 0], ["Gd", "3b", 0, 0, 0.5], ["Te", "6c", 0, 0, 0.2296]], "relaxed_in": "r²SCAN+rVV10", "starting_structure": "a guess, made by putting other elements into another crystal's structure, with its cell estimated from like compounds, by learned potentials and a fit to DFT's volumes"}, "values": {"mean_charges_e": {"Fr": 0.76, "Gd": 1.78, "Te": -1.27}, "mean_basin_volumes_Å3": {"Fr": 44.2, "Gd": 19.2, "Te": 49.1}}, "ground_state": {"method": "r²SCAN+rVV10", "program": "our DFT code", "energy_above_hull_meV_per_atom": 0, "magnetic_order": "antiferromagnetic"}, "run_times": {"this_property": ["Our DFT code, r²SCAN+rVV10 single point with Bader charges (8 atoms, 128 k-points, spin-polarised): 59 s on 16 vCPUs (Intel Xeon)."]}}